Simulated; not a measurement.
{"material": "Pm-3n Cr₃Si(111) on P-3m1 GeSb₄Te₇(0001)", "family": "metals on semiconductors and insulators", "design": {"substrate": "GeSb4Te7", "film": "Cr3Si", "fit": 1}, "method": "Our DFT code. r²SCAN+rVV10 with PAW at 480 eV and a dipole correction, on two stoichiometric slabs that meet at one interface, in vacuum. A metal's slab is about 12 Å thick, and another's about 18 to 22 Å, or less in the densest crystals. The learned potential PET-MAD, with D3, thins the strained film, relaxes each slab's far face, and searches the placings of a few stored endings. It moves a magnetic metal, and some other magnets, only as a whole, and those thin as a usual metal does. For up to three pairs of endings, DFT then relaxes up to 6 Å on each side of the interface, with the rest of the film rigid, and the same atoms of each slab alone. The values are those of the pair with the highest work of separation less the cost of its two cuts, which is the potential's less what the bare slabs gain in DFT. Band edges are the unstrained bulk crystals' in HSE06, plus spin–orbit shifts from r²SCAN in VASP where an element is as heavy as Cu (in a magnet, only with Se, Br, Te or I). They are lined up by the atoms' potentials in each slab's middle, and followed to the interface along any field there. Where a metal's carriers enter r²SCAN's own bands, they are read just behind the relaxed atoms. The crystals were relaxed once beforehand in VASP's r²SCAN+rVV10, and PET-MAD ranked their faces.", "check_against_measurements": {"summary": "The barriers were compared with published measurements on 249 pairs, whatever face was measured and with a pair's two barriers related by its measured gap, and were 0.45 eV off for electrons and 0.53 for holes (root mean square), with the largest misses on wide gaps. Their differences between two substrates under one metal beat predicting none, though for electrons only narrowly without the gaps of over 5 eV, but those between two metals on one substrate didn't: they were 0.44 eV off against 0.38, though 70% of those measured at 0.2 eV or more had the right sign. The works were compared with those of 62 pairs, mostly from liquid drops on ceramics or glass and then raised by 28% (the median by which the solid metals' calculated surface energies exceed their liquids' measured surface tensions), and were 0.76 J/m² too high on average, most of all on nitrides, SiC and diamond, and their differences were worse than predicting none (1.04 against 0.54 J/m²). The dipole is unchecked. Where two metals' barriers were calculated to differ by 0.65 eV or more, the measured difference was typically a third of that, so a ranking of metals is the calculation's, and may not hold in real contacts. The 25 electron barriers that were calculated at 0.6 eV or less, with 1.5 eV or more for holes, were 0.5 eV too low on average. About a fifth of the library was added after this comparison: most of its magnets, ordered alloys and semimetals, every crystal of over 24 atoms, and those with Pr, Nd or a noble gas. Eleven electron barriers with those metals, seven of them Cr's, were then 0.77 eV off, or 0.43 without Cr on BN, which was 2.2 eV too low. Three more were stopped unfinished.", "properties": {"electron barrier": {"bar": "missed, with an error in a change of substrate of 0.63 eV, against a bar of 0.40 and 1.31 for predicting no change", "least_change_taken_as_resolved": "0.65 eV"}, "hole barrier": {"bar": "missed, with an error in a change of substrate of 0.80 eV, against a bar of 0.40 and 1.71 for predicting no change", "least_change_taken_as_resolved": "0.8 eV"}}, "failed": {"a barrier's change between two metals on one substrate": "an error of 0.44 eV, against a bar of 0.40 and 0.38 for predicting no change", "work of separation": "an error in a change of 1.04 J/m², against a bar of 0.45 and 0.54 for predicting no change"}}, "known_limit": "Against measurements of liquid metals on crystals with a gap, this method's works of separation did worse than predicting no change. They are those of ideal, clean faces, and can be many times the measured ones, above all on diamond, SiC and nitrides.", "no_result": "The band edges of bulk GeSb₄Te₇ couldn't be calculated, so no DFT was run on the interface. The electrons did not reach self-consistency.", "run_times": ["r²SCAN+rVV10 potentials and edges of a bulk crystal in our DFT code (12 atoms): 17 s on 16 vCPUs (AMD EPYC).", "HSE06 band edges of a bulk crystal in our DFT code (12 atoms): 36 s on 16 vCPUs (AMD EPYC).", "a step, with no result: 393 s on 16 vCPUs (AMD EPYC).", "structure search with the learned potential PET-MAD and D3 (252 atoms): 894 s on 16 vCPUs (AMD EPYC)."]}